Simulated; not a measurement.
{"formula": "Fr2Cu3SnF12", "space_group": "R-3m", "property": "band gap", "method": {"name": "HSE06, without phonons or spin–orbit coupling, but for the values that name the coupling", "program": "dft", "known_error": "In our tests on 44 magnetic insulators of 3d metals, HSE06 missed the measured gap, mostly an edge of absorption, by 0.7 eV on average, and was usually too wide."}, "notes": ["The least direct gap is taken within one spin.", "Excitations within a partly filled d shell can absorb light far below this gap.", "That is with the moments along c, and is only an estimate, since a magnet's band edges may be other states in the two methods.", "Coordinates of k are in the reciprocal axes of the conventional cell.", "The remaining notes are on the crystal's structure and ground state.", "Nearly all the compounds of Fr from which the hull is built are copies of like elements' compounds, so a missing competing phase is likelier than usual.", "r²SCAN can choose the wrong magnetic order, or give one to a crystal that really has none."], "caution": "The crystal's structure or ground state is in some doubt; see the notes after the results.", "structure": {"cell": {"a": 7.137, "c": 20.517}, "sites": [["Fr", "6c", 0, 0, 0.3919], ["Cu", "9d", 0.5, 0, 0.5], ["Sn", "3a", 0, 0, 0], ["F", "18h", 0.129, 0.871, 0.1814], ["F", "18h", 0.1327, 0.8673, 0.9462]], "relaxed_in": "r²SCAN", "starting_structure": "a guess, made by putting other elements into another crystal's structure, with its cell estimated from like compounds, by learned potentials and a fit to DFT's volumes"}, "values": {"band_gap_eV": 4.66, "gap_type": "indirect, but nearly direct", "valence_top_at": "Γ", "conduction_bottom_at": "zone-boundary point k = (0, 0, 1.5)", "least_direct_gap_eV": 4.67, "least_direct_gap_at": "Γ", "band_gap_with_spin_orbit_eV": 4.65, "sizes_of_the_largest_moments_within_atomic_spheres_μB": {"Cu": 0.82}}, "ground_state": {"method": "r²SCAN", "program": "dft", "energy_above_hull_meV_per_atom": 0, "band_gap_eV": 1.25, "band_gap_with_spin_orbit_eV": 1.24, "magnetic_order": "ferrimagnetic", "kind_of_order_is_decided_in_this_method": false}, "notes_on_the_results": {"notes": ["Both edges belong to the minority spin.", "The gap with spin–orbit coupling is HSE06's, less the 0.01 eV that the coupling takes from the gap in r²SCAN on this structure.", "The remaining notes are on the crystal's structure and ground state.", "The magnetic order is undecided, since the lowest states are too close to rank with confidence.", "The gap depends on the order: in r²SCAN and on the same k-points, another state, with opposed spins and no net moment, has a gap that is 0.19 eV wider.", "A non-collinear magnetic order, of which none was calculated, is likely to be lower.", "In its magnetic order, a distortion shifts atoms by up to 0.02 Å, which is averaged out in the structure that is given."]}, "run_times": {"this_property": ["HSE06 single point with band energies (18 atoms, 3×3×3 k-mesh, bands at 5 k-points, spin-polarised): 60 s on 32 vCPUs (Intel Xeon)."]}}